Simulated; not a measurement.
{"series": "Adsorption of Hacac on monoclinic ZrO₂(001)", "what_changes": "how the surface is ended", "about": "These values are gathered from the members' own records, and the series may have further members that aren't given here. A pair of members is compared in the methods that have both. The methods disagree on it if two put it in opposite orders, each by more than any stated margin, and it's otherwise too close to tell if one is within that margin. Signs are counted likewise. A percentage is null where the mean size is within the margin. Agreement between methods doesn't show that they're right.", "quantities": [{"quantity": "adsorption energy, in eV", "methods_and_checks": ["Plane-wave PAW DFT, with one adsorbate in a periodic slab's cell. A learned potential proposed the poses, r²SCAN+rVV10 relaxed the best, and the other functionals took its lowest structure, which they relaxed again on metals and left as it was elsewhere, so another form may be lower in them. Each value is for the lowest structure found in which the adsorbate stays whole, counted from the clean slab and the free adsorbate, and is negative for binding. A member that reacted in every start, or in effect in its lowest structure, is missing. Reactions weren't searched for and no barrier was calculated, so a member with no remark on a lower product may be only metastable too. Members can also differ in their cell, as each one's coverage shows, and unlike surfaces in their slab's thickness and in how fully they're ended."], "members": [{"member": "bare monoclinic ZrO₂(001)", "note": "0.9 per nm²; O bonded to the surface's Zr at 2.20 Å, with 1 Zr–O bond of the slab opened; counted from a metastable form of the clean slab; the search also met a lower product of a reaction, at -3.92 eV in r²SCAN+rVV10", "r²SCAN+rVV10": -2.81, "rev-vdW-DF2": -2.34, "RPBE-D3": -1.78, "HSE06-D3": -2.95, "ωB97M-V": -3.17}, {"member": "fluorinated monoclinic ZrO₂(001), with 7.5 bridging F per nm²", "note": "0.9 per nm²; O bonded to the surface's Zr at 2.24 Å; its class is unchecked against measurements", "r²SCAN+rVV10": -1.49, "rev-vdW-DF2": -1.24, "RPBE-D3": -1.07, "HSE06-D3": -1.46, "ωB97M-V": -1.57}, {"member": "hydroxylated monoclinic ZrO₂(001), with 7.5 bridging OH per nm²", "note": "0.9 per nm²; O bonded to the surface's Zr at 2.35 Å, hydrogen-bonded; the search also met a lower product of a reaction, at -1.31 eV in r²SCAN+rVV10; its class is unchecked against measurements", "r²SCAN+rVV10": -1.12, "rev-vdW-DF2": -0.91, "RPBE-D3": -0.84, "HSE06-D3": -1.11, "ωB97M-V": -1.18}], "agreement": {"margin": 0.05, "all methods": {"on_each_member's_sign": {"agree": 3, "disagree": 0}, "on_each_pair's_order": {"agree": 3, "disagree": 0}}, "rev-vdW-DF2 against r²SCAN+rVV10": {"on_each_member's_sign": {"agree": 3, "disagree": 0}, "on_each_pair's_order": {"agree": 3, "disagree": 0}, "mean_difference": 0.31, "mean_absolute_difference_as_percent_of_the_mean_size": 17.2, "mean_absolute_difference_in_changes_between_members_as_percent_of_their_mean_size": 15.4}, "RPBE-D3 against r²SCAN+rVV10": {"on_each_member's_sign": {"agree": 3, "disagree": 0}, "on_each_pair's_order": {"agree": 3, "disagree": 0}, "mean_difference": 0.577, "mean_absolute_difference_as_percent_of_the_mean_size": 31.9, "mean_absolute_difference_in_changes_between_members_as_percent_of_their_mean_size": 44.4}, "HSE06-D3 against r²SCAN+rVV10": {"on_each_member's_sign": {"agree": 3, "disagree": 0}, "on_each_pair's_order": {"agree": 3, "disagree": 0}, "mean_difference": -0.0333, "mean_absolute_difference_as_percent_of_the_mean_size": 3.3, "mean_absolute_difference_in_changes_between_members_as_percent_of_their_mean_size": 10.1}, "ωB97M-V against r²SCAN+rVV10": {"on_each_member's_sign": {"agree": 3, "disagree": 0}, "on_each_pair's_order": {"agree": 3, "disagree": 0}, "mean_difference": -0.167, "mean_absolute_difference_as_percent_of_the_mean_size": 9.2, "mean_absolute_difference_in_changes_between_members_as_percent_of_their_mean_size": 17.8}}}]}